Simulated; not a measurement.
{"title": "Diffusion of P through HfN, as an interstitial", "series": ["Light impurities in HfN, between the sites", "P in conducting nitrides, between the sites"], "method": "Plane-wave PAW DFT in VASP 6.6.1, in a neutral periodic cell of the ideal crystal, of fixed size, with no spin–orbit coupling. The supercells have no spin, though PBEsol tested the guest's main structures for a moment. The learned potentials PET-OMat-S 1.0 and PET-MAD-S 1.6 proposed structures and shaped the optimiser's steps, and give none of the values. r²SCAN relaxed them with quicker settings: a coarse 2×2×2 k-mesh, a smearing of 0.2 eV, a cutoff of 400 eV, and softer PAW datasets, some with fewer semicore shells. Those also gave the guest's force constants, by central differences with the host held still. Its final energies are single points at 500 eV, with the recommended or harder datasets, on a 6×6×6 mesh in the coarse mesh's density (Harris's energy), extrapolated from a smearing of 0.1 eV to none. For those each structure was given any symmetry that it had within 0.1 Å, and stretched to those datasets' lattice, which was relaxed at 800 eV. r²SCAN+rVV10, PBEsol and RPBE gave single points at those structures on the coarse mesh, stretched to each one's own lattice (for r²SCAN+rVV10 only to first order, by the pressure), and take r²SCAN's correction for the mesh and its force constants. Each relaxed its own gases and elements.", "search": "Between them the potentials found 18 forms and tried 106 paths. r²SCAN's runs on those that could matter numbered 16 for single points, 1 for relaxations and 1 for searches for saddles. Each new saddle that converged was followed down to its ends. Twenty random cases were searched again, harder and from another seed but with the same potentials. They gave no path that was over 0.02 eV (1%) lower. The guest may push out a host atom that stays near, but the crystal has no other defect. In a real film, grain boundaries are often much faster than the lattice.", "definitions": "A migration barrier is the highest saddle of the lowest path found on which the guest can travel without end in those directions, over its lowest form. Directions are on the conventional cell's three axes. The diffusivity is a lone interstitial's, from harmonic transition-state theory for each hop found, summed over the crystal's network of them. It counts only the guest's own vibrations, and leaves out the host's, tunnelling, recrossing, expansion, melting and changes of phase. The theory fails where a barrier is under a few kT, and an error of 0.1 eV is 0.75 decades at 400 °C. The activation energy and D₀ are those of the tangent to ln D against 1/kT. The permeability is the interstitials' steady flux times a film's thickness, with 1 bar of each named gas on one side and no guest on the other. It assumes a dilute solution, surfaces in equilibrium with the gases, and that no compound of the guest forms, so under a reactive gas it's only a coefficient, to be scaled down to the guest's real activity. A relaxation volume is the defect's swelling of the crystal at a fixed shape: the rise in the cell's pressure times its volume, over the bulk modulus for an even scaling of the perfect crystal. A free crystal's can differ much where the crystal is anisotropic or its atoms shift under pressure, and a small one even in sign. The strain energy is roughly what the even swelling would release, and hasn't been taken off.", "known_errors": "We found no sound measurement for this sort of guest and host, so these values are unchecked. In tests, a still finer mesh moved barriers by up to 0.04 eV (3%) in eight cases, harder datasets at 600 eV by up to 0.01 eV (1%) in six, and a self-consistent density by as much in five. The fine mesh's own correction can be 0.2 eV (about 10%), so the path that the coarse one chose may not be quite the lowest. The cell's size wasn't tested. Relaxation volumes come from the coarse mesh, and were up to 12% off for five interstitials, and probably about 20% for copper's vacancy, though one doubtful test gave 50%. A hop that seemed to lie well under the highest had only one single point, which can miss its top.", "doubts": ["Some of these results are doubtful; see the notes after them."], "host": {"name": "HfN", "structure": "rock salt", "space_group": "Fm-3m (225)", "r²SCAN lattice constants, Å": [4.522, 4.522, 4.522], "r²SCAN bulk modulus, under a uniform stretch with no relaxation, GPa": 291, "supercell": "128 sites, about 13 Å or more from their images", "formation energy, eV per atom": {"r²SCAN": -1.92, "r²SCAN+rVV10": -2.01, "PBEsol": -1.9, "RPBE": -1.49}, "r²SCAN mean Bader charges, e": {"Hf": 1.97, "N": -1.97}}, "traps": "In r²SCAN, the Hf vacancy binds this guest by 2.47 eV. In r²SCAN, the N vacancy binds this guest by 5.95 eV. With vacancies in equilibrium, r²SCAN has at most about 10^-18 of the guests as interstitials at 400 °C. So a measured diffusivity would be that much lower, unless the guest moves faster with vacancies, which wasn't calculated. Such traps lower the effective diffusivity, but not the steady permeation by interstitials.", "values": {"migration barrier in all three dimensions, eV": {"static": {"r²SCAN": 3.19, "r²SCAN+rVV10": 3.22, "PBEsol": 2.97, "RPBE": 2.88}, "with zero-point energies": {"r²SCAN": 3.16, "r²SCAN+rVV10": 3.19, "PBEsol": 2.94, "RPBE": 2.85}}, "agreement": "r²SCAN, r²SCAN+rVV10, PBEsol and RPBE put the lowest static barrier from 2.88 to 3.22 eV, a spread of 11% of r²SCAN's value.", "diffusivity": {"log₁₀ D, with D in m²/s": {"100 °C": {"r²SCAN": -49.5, "r²SCAN+rVV10": -49.9, "PBEsol": -46.4, "RPBE": -45.2}, "400 °C": {"r²SCAN": -30.3, "r²SCAN+rVV10": -30.5, "PBEsol": -28.6, "RPBE": -27.9}, "800 °C": {"r²SCAN": -21.4, "r²SCAN+rVV10": -21.5, "PBEsol": -20.3, "RPBE": -19.9}}, "activation energy at 400 °C, eV": {"r²SCAN": 3.19, "r²SCAN+rVV10": 3.22, "PBEsol": 2.97, "RPBE": 2.87}, "log₁₀ D₀ at 400 °C, with D₀ in m²/s": {"r²SCAN": -6.4, "r²SCAN+rVV10": -6.4, "PBEsol": -6.4, "RPBE": -6.4}}, "log₁₀ of the permeability, in atoms m⁻¹ s⁻¹": {"under P₂": {"100 °C": {"r²SCAN": -97.1, "r²SCAN+rVV10": -96.4, "PBEsol": -93.7, "RPBE": -92.3}, "400 °C": {"r²SCAN": -45.8, "r²SCAN+rVV10": -45.4, "PBEsol": -44.0, "RPBE": -43.2}, "800 °C": {"r²SCAN": -22.0, "r²SCAN+rVV10": -21.8, "PBEsol": -20.8, "RPBE": -20.4}}, "under PH₃ and H₂": {"100 °C": {"r²SCAN": -103.4, "r²SCAN+rVV10": -102.7, "PBEsol": -101.4, "RPBE": -96.5}, "400 °C": {"r²SCAN": -46.9, "r²SCAN+rVV10": -46.5, "PBEsol": -45.8, "RPBE": -43.1}, "800 °C": {"r²SCAN": -20.6, "r²SCAN+rVV10": -20.3, "PBEsol": -19.9, "RPBE": -18.2}}}}, "the lowest form, in r²SCAN": {"form": "The guest is on a site of N, 0.03 Å from its centre. An atom of N (1.7 Å from the guest) lies off the sites, or shares one.", "guest's nearest atoms' distances, Å": {"N": [1.7]}, "guest's Bader charge, e": -0.9, "guest's Bader volume, Å³": 14.9, "quanta of the guest's vibrations, meV": [59, 59, 70], "relaxation volume, Å³": 20.9, "strain energy of the fixed cell, eV": 0.27, "atoms around the guest (x y z from it, Å)": "N -0.98 -0.98 -0.98; Hf -0.01 -0.01 2.35; Hf -0.01 2.35 -0.01; Hf 2.35 -0.01 -0.01; Hf -2.46 0.04 0.04; Hf 0.04 -2.46 0.04; Hf 0.04 0.04 -2.46; N -0.03 2.28 2.28; N 2.28 -0.03 2.28; N 2.28 2.28 -0.03; N 2.27 -2.32 -0.02; N -2.32 2.27 -0.02; N 2.27 -0.02 -2.32; N -0.02 2.27 -2.32; N -2.32 -0.02 2.27; N -0.02 -2.32 2.27; N 0.13 -2.44 -2.44; N -2.44 0.13 -2.44; N -2.44 -2.44 0.13"}, "the highest saddle for travel in all three dimensions, in r²SCAN": {"on a hop in which": "the guest moves 3.32 Å, an atom of N moves 1.81 Å and an atom of N moves 1.81 Å", "form": "The guest lies 1.59 Å from the nearest site, which is one of N.", "guest's nearest atoms' distances, Å": {"N": [1.89, 1.89], "Hf": [2.21, 2.21]}, "guest's Bader charge, e": -0.15, "guest's Bader volume, Å³": 11.9, "quanta of the guest's vibrations across the path, meV": [40, 91], "relaxation volume, Å³": 22.8, "strain energy of the fixed cell, eV": 0.32, "atoms around the guest (x y z from it, Å)": "N -1.34 -1.34 0.00; N 1.34 1.34 0.00; Hf -1.56 1.56 0.00; Hf 1.56 -1.56 0.00; Hf -1.09 -1.09 2.21; Hf -1.09 -1.09 -2.21; Hf 1.09 1.09 2.21; Hf 1.09 1.09 -2.21; N -1.23 1.23 2.29; N 1.23 -1.23 2.29; N 1.23 -1.23 -2.29; N -1.23 1.23 -2.29"}, "path": {"about": "These hops can be repeated without end, with any steps between forms that differ by under 0.35 Å, which are taken to have no barrier and aren't listed. Energies here are r²SCAN's with the quicker settings, which can be 0.1 eV or more off, over form A, which is the lowest. A form with no energy wasn't fully relaxed in DFT, and its shape may be a learned potential's.", "forms": {"A": {"energy, eV": 0.0, "form": "The guest is on a site of N, 0.03 Å from its centre. An atom of N (1.7 Å from the guest) lies off the sites, or shares one.", "guest's nearest atoms' distances, Å": {"N": [1.7]}}, "B": {"energy, eV": null, "form": "The guest is on a site of N, 0.0 Å from its centre. Site with no atom of its own within 0.7 Å: N (3.2 Å from the guest). An atom of N (2.5 Å from the guest) lies off the sites, or shares one. An atom of N (3.9 Å from the guest) lies off the sites, or shares one.", "guest's nearest atoms' distances, Å": {"Hf": [2.4, 2.4, 2.41, 2.41, 2.45, 2.45], "N": [2.45]}}, "C": {"energy, eV": null, "form": "The guest is on a site of N, 0.07 Å from its centre. Site with no atom of its own within 0.7 Å: N (3.1 Å from the guest). An atom of N (1.8 Å from the guest) lies off the sites, or shares one. An atom of N (3.8 Å from the guest) lies off the sites, or shares one.", "guest's nearest atoms' distances, Å": {"N": [1.76]}}}, "hops": [{"from": "A", "to": "B", "top, eV": null, "note": "No saddle was shown to join these forms. The path is a learned potential's or a straight one, which DFT checked only by single points."}, {"from": "B", "to": "C", "top, eV": null, "note": "No saddle was shown to join these forms. The path is a learned potential's or a straight one, which DFT checked only by single points."}, {"from": "C", "to": "C", "in which": "the guest moves 3.32 Å, an atom of N moves 1.81 Å and an atom of N moves 1.81 Å", "top, eV": 3.32}, {"from": "C", "to": "B", "top, eV": null, "note": "No saddle was shown to join these forms. The path is a learned potential's or a straight one, which DFT checked only by single points."}, {"from": "B", "to": "A", "top, eV": null, "note": "No saddle was shown to join these forms. The path is a learned potential's or a straight one, which DFT checked only by single points."}]}, "notes_on_the_results": {"doubts": ["The fixed cell holds 0.27 eV of strain with the lowest interstitial, and in a larger one its energy would probably be lower by half of that or more.", "The fixed cell holds 0.32 eV of strain with the highest saddle, and in a larger one its energy would probably be lower by half of that or more."]}, "run_times": ["a perfect crystal, relaxed in r²SCAN in VASP, 3 runs (2 atoms): 105 to 262 s each on 32 vCPUs (AMD EPYC, Intel Xeon).", "a perfect crystal, relaxed in PBEsol in VASP, 2 runs (2 atoms): 87 to 167 s each on 32 vCPUs (AMD EPYC).", "a perfect crystal, relaxed in RPBE in VASP, 2 runs (2 atoms): 69 to 115 s each on 32 vCPUs (AMD EPYC).", "a perfect crystal, relaxed in r²SCAN+rVV10 in VASP, 2 runs (2 atoms): 176 to 200 s each on 32 vCPUs (AMD EPYC).", "a reference gas, relaxed in r²SCAN in VASP, with its vibrations, 4 runs (2 to 4 atoms): 186 to 377 s each on 16 vCPUs (AMD EPYC).", "a reference gas, relaxed in PBEsol in VASP, with its vibrations, 4 runs (2 to 4 atoms): 65 to 195 s each on 16 vCPUs (AMD EPYC, Intel Xeon).", "a reference gas, relaxed in RPBE in VASP, with its vibrations, 4 runs (2 to 4 atoms): 90 to 185 s each on 16 vCPUs (AMD EPYC).", "a reference gas, relaxed in r²SCAN+rVV10 in VASP, with its vibrations, 4 runs (2 to 4 atoms): 446 to 1,448 s each on 16 vCPUs (AMD EPYC).", "single points in r²SCAN and r²SCAN+rVV10 in VASP, with Bader charges by critic2, and r²SCAN's levels on the fine mesh, 3 runs (128 to 129 atoms): 4,753 to 7,925 s each on 32 vCPUs (AMD EPYC, Intel Xeon).", "a PBEsol single point in VASP, on the coarse mesh, 3 runs (128 to 129 atoms): 1,346 to 2,064 s each on 16 vCPUs (AMD EPYC).", "a RPBE single point in VASP, on the coarse mesh, 3 runs (128 to 129 atoms): 1,200 to 1,927 s each on 16 vCPUs (AMD EPYC).", "a search for forms and paths with the learned potential PET-OMat-S 1.0, which only proposes structures (129 atoms): 1,545 s on 8 vCPUs (AMD EPYC).", "a search for forms and paths with the learned potential PET-MAD-S 1.6, which only proposes structures (129 atoms): 2,624 s on 8 vCPUs (AMD EPYC).", "the choice of the next runs, with any further paths from the learned potential PET-OMat-S 1.0, 3 runs: 3 to 5 s each on 4 vCPUs (AMD EPYC).", "a r²SCAN single point in VASP, to screen a proposed structure, 16 runs (129 atoms): 583 to 2,266 s each on 16 vCPUs (AMD EPYC, Intel Xeon).", "a r²SCAN relaxation in VASP, with the guest's force constants (129 atoms): 2,377 s on 32 vCPUs (Intel Xeon).", "a r²SCAN search for a saddle in VASP, with the guest's force constants and a descent to its ends (129 atoms): 7,323 s on 32 vCPUs (AMD EPYC).", "PBEsol single points in VASP, with and without spin, 2 runs (129 atoms): 1,750 to 1,786 s each on 16 vCPUs (AMD EPYC, Intel Xeon)."]}